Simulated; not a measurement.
{"material": "P-3m1 Ta₂C(0001) on R-3m KPrS₂(0001)", "family": "metals on semiconductors and insulators", "design": {"substrate": "KPrS2", "film": "Ta2C", "fit": 1}, "method": "One abrupt interface between two stoichiometric slabs in vacuum, at 0 K, with the film strained to the substrate. Indices are on the axes of each space group's standard setting. Each crystal was relaxed beforehand in r²SCAN+rVV10 in VASP. The learned potential PET-MAD ranked its faces and endings, and with D3 chose the arrangement, and but for magnetic metals and some other magnets set the film's thinning and inner displacements and each slab's far face, which DFT holds as they are. r²SCAN+rVV10 in our DFT code (PAW, 480 eV, dipole correction) relaxed up to 6 Å on each side of the interface, and the same atoms of each slab alone, for up to three pairs of endings. The values are those of the pair with the highest work of separation less the cost of its two cuts, which is the potential's less what the bare slabs gain in DFT. Band edges are those of the unstrained bulk crystals in HSE06, plus any spin–orbit shift from r²SCAN in VASP, lined up by the atoms' potentials in each slab's middle, and followed to the interface along any field there.", "check_against_measurements": {"summary": "The barriers were compared with published measurements on 249 pairs, whatever face was measured and with a pair's two barriers related by its measured gap, and were 0.45 eV off for electrons and 0.53 for holes (root mean square), with the largest misses on wide gaps. Their differences between two substrates under one metal beat predicting none, though for electrons only narrowly without the gaps of over 5 eV, but those between two metals on one substrate didn't: they were 0.44 eV off against 0.38, though 70% of those measured at 0.2 eV or more had the right sign. The works were compared with those of 62 pairs, mostly from liquid drops on ceramics or glass and then raised by 28% (the median by which the solid metals' calculated surface energies exceed their liquids' measured surface tensions), and were 0.76 J/m² too high on average, most of all on nitrides, SiC and diamond, and their differences were worse than predicting none (1.04 against 0.54 J/m²). The dipole is unchecked. Where two metals' barriers were calculated to differ by 0.65 eV or more, the measured difference was typically a third of that, so a ranking of metals is the calculation's, and may not hold in real contacts. The 25 electron barriers that were calculated at 0.6 eV or less, with 1.5 eV or more for holes, were 0.5 eV too low on average. About a fifth of the library was added after this comparison: most of its magnets, ordered alloys and semimetals, every crystal of over 24 atoms, and those with Pr, Nd or a noble gas. Eleven electron barriers with those metals, seven of them Cr's, were then 0.77 eV off, or 0.43 without Cr on BN, which was 2.2 eV too low. Three more were stopped unfinished.", "properties": {"electron barrier": {"bar": "missed, with an error in a change of substrate of 0.63 eV, against a bar of 0.40 and 1.31 for predicting no change", "least_change_taken_as_resolved": "0.65 eV"}, "hole barrier": {"bar": "missed, with an error in a change of substrate of 0.80 eV, against a bar of 0.40 and 1.71 for predicting no change", "least_change_taken_as_resolved": "0.8 eV"}}, "failed": {"a barrier's change between two metals on one substrate": "an error of 0.44 eV, against a bar of 0.40 and 0.38 for predicting no change", "work of separation": "an error in a change of 1.04 J/m², against a bar of 0.45 and 0.54 for predicting no change"}}, "known_limit": "Against measurements of liquid metals on crystals with a gap, this method's works of separation did worse than predicting no change. They are those of ideal, clean faces, and can be many times the measured ones, above all on diamond, SiC and nitrides.", "warnings": ["The 4f electrons of Pr are held in the core, as for a trivalent atom, by pslibrary's PAW files with an added f projector that was set by agreement with VASP.", "In real KPrS₂, 4f levels can lie inside this gap, which may then be narrower, and neither code has them.", "Nothing tests how far the two crystals would react in time, or whether this interface could be grown. Other faces, endings or oxygen contents can give very different values."], "caution": "Some of these results are doubtful; see the notes after them.", "substrate": {"formula": "KPrS2", "space_group": "R-3m", "lattice_lengths_A": [4.207, 4.207, 21.896], "face": "(0001)", "cells_in_the_ending": 2, "outer_planes_before_relaxing": "K, S₂ at 2.1 Å", "on_the_relaxed_bare_face": "each element's outermost atom lies at a depth of 0.0 Å for K, 1.7 Å for S and 3.3 Å for Pr", "hse06_gap_eV": 3.08, "r2scan_rvv10_gap_without_spin_orbit_coupling_eV": 2.54, "spin_orbit_coupling_included": true, "bare_ionisation_energy_eV": 2.84, "bare_electron_affinity_eV": -0.23}, "film": {"formula": "Ta2C", "space_group": "P-3m1", "lattice_lengths_A": [3.103, 3.103, 4.935], "face": "(0001)", "cells_in_the_ending": 1, "outer_planes_before_relaxing": "Ta, C at 1.3 Å, Ta at 2.5 Å", "on_the_relaxed_bare_face": "each element's outermost atom lies at a depth of 0.0 Å for Ta and 1.2 Å for C", "note": "The lattice lengths are the unstrained crystal's, and the bare levels the strained film's.", "bare_work_function_eV": 5.05}, "fit": "7 cells of Ta₂C(0001) on 4 of KPrS₂(0001), with [1-540] along [2-1-10], in 61.3 Å² and 111 atoms; the film is strained by +2.5% and +2.5% in the plane and −1.5% along its normal", "values": {"electron_barrier_eV": 2.78, "hole_barrier_eV": 0.3, "work_of_separation_J_per_m2": 0.31, "shortest_distance_across_A": 3.69, "interface_dipole_eV": 2.51}, "standard_errors": {"electron_barrier_eV": 0.2, "hole_barrier_eV": 0.2, "interface_dipole_eV": 0.2}, "definitions": {"electron_barrier_eV": "The substrate's conduction edge less the Fermi level.", "hole_barrier_eV": "The Fermi level less the substrate's valence edge.", "work_of_separation_J_per_m2": "The energy to part the interface into two relaxed slabs, with the film still strained.", "shortest_distance_across_A": "The shortest distance between an atom of the substrate and one of the film.", "interface_dipole_eV": "How far joining raises the film's levels against the substrate's, from where a common vacuum level puts them.", "standard_errors": "Rough allowances for tied endings, a field in a slab, charge in r²SCAN's bands or a semimetal's gap on the k-mesh. They aren't statistical, and leave out the method's own error."}, "search": ["the learned potential PET-MAD, with D3's dispersion, relaxed 32 placings, and has a work of separation of 0.50 J/m² for this one", "KPrS₂(0001) is made neutral by a partly filled outer plane, and ends, before relaxing and in 2 cells of its face, in K, S₂ at 2.1 Å", "Ta₂C ends, before relaxing and in one cell of its face, in Ta, C at 1.3 Å, Ta at 2.5 Å", "the potential has no spin, and was given La in place of Pr"], "other_endings": [], "bonding": "shortest distance across 3.69 Å (Ta–K, the film's atom first); contacts within 1.17 times their covalent radii and 0.7 Å of both atoms' shortest: Ta–K 9.8 per nm² at 3.69–4.30 Å", "structure": {"cell_A": [[4.207, 7.287, 0.0], [-8.415, 0.0, 0.0], [0.0, 0.0, 50.4]], "symbols": "K S S Pr Pr S S K K S S Pr Pr S S K K S S Pr Pr S S K K S S Pr Pr S S K K S S Pr Pr S S K K S S Pr Pr S S K Ta C Ta Ta C Ta Ta C Ta Ta C Ta Ta C Ta Ta C Ta Ta C Ta Ta C Ta Ta C Ta Ta C Ta Ta C Ta Ta C Ta Ta C Ta Ta C Ta Ta C Ta Ta C Ta Ta C Ta Ta C Ta Ta C Ta Ta C Ta Ta C Ta", "substrate_atoms": 48, "positions_from_the_learned_potential_A": [[-2.11, 3.67, 6.75], [-4.21, 2.46, 8.51], [-2.11, 6.05, 8.58], [-2.11, 1.2, 10.07], [-0.01, 4.88, 10.15], [-4.21, 0.03, 11.68], [-2.11, 3.61, 11.69], [-0.0, 2.43, 13.76], [-2.1, 6.07, 13.76], [-2.1, 1.21, 15.86], [-4.21, 4.86, 15.86], [-0.0, 7.29, 17.4], [-2.1, 3.64, 17.4], [-2.1, 6.07, 18.95], [-0.0, 2.43, 18.95], [-2.1, 1.21, 21.05], [-0.0, 4.86, 21.05], [-0.0, 7.26, 23.08], [-2.11, 3.67, 23.06], [-2.11, 6.09, 24.72], [-0.0, 2.41, 24.62], [-0.0, 4.82, 26.21], [-2.1, 1.25, 26.14], [-2.08, 3.63, 28.13], [2.1, 3.67, 6.75], [-0.0, 2.46, 8.51], [2.1, 6.05, 8.58], [-6.31, 1.2, 10.07], [-4.21, 4.88, 10.15], [-0.0, 0.03, 11.68], [-6.31, 3.61, 11.69], [-4.21, 2.43, 13.76], [2.1, 6.07, 13.76], [-6.31, 1.21, 15.86], [0.0, 4.86, 15.86], [4.21, 7.29, 17.4], [2.1, 3.64, 17.4], [2.1, 6.07, 18.95], [-4.21, 2.43, 18.95], [-6.31, 1.21, 21.05], [-4.21, 4.86, 21.05], [-4.21, 7.26, 23.07], [2.1, 3.68, 23.06], [2.1, 6.09, 24.73], [-4.21, 2.41, 24.63], [-4.21, 4.82, 26.22], [-6.32, 1.24, 26.14], [-6.33, 3.58, 28.14], [-1.44, 4.06, 43.65], [-0.23, 5.45, 42.44], [0.37, 3.71, 41.24], [-1.44, 4.06, 38.83], [-0.24, 5.45, 37.61], [0.36, 3.71, 36.39], [-1.44, 4.06, 33.98], [-0.24, 5.44, 32.78], [0.36, 3.71, 31.61], [-4.44, 3.02, 43.65], [-3.24, 4.41, 42.44], [-2.64, 2.67, 41.24], [-4.44, 3.02, 38.83], [-3.24, 4.41, 37.61], [-2.64, 2.67, 36.39], [-4.45, 3.01, 33.98], [-3.24, 4.41, 32.77], [-2.64, 2.66, 31.63], [-2.04, 0.94, 43.65], [-0.83, 2.33, 42.44], [-0.23, 0.59, 41.24], [-2.04, 0.94, 38.83], [-0.84, 2.32, 37.61], [-0.24, 0.59, 36.39], [-2.04, 0.93, 33.98], [-0.84, 2.32, 32.78], [-0.24, 0.59, 31.57], [0.97, 1.98, 43.65], [-6.24, 3.37, 42.44], [-5.64, 1.63, 41.24], [0.96, 1.98, 38.83], [-6.25, 3.37, 37.61], [-5.65, 1.63, 36.39], [0.96, 1.97, 33.97], [-6.25, 3.36, 32.77], [-5.65, 1.62, 31.6], [-0.84, 7.18, 43.65], [-3.84, 1.28, 42.44], [0.97, 6.84, 41.24], [-0.84, 7.18, 38.83], [-3.84, 1.28, 37.61], [0.96, 6.83, 36.39], [-0.84, 7.18, 33.97], [-3.85, 1.28, 32.77], [0.96, 6.83, 31.58], [1.57, 5.1, 43.65], [2.77, 6.49, 42.44], [-5.04, 4.75, 41.24], [1.57, 5.1, 38.83], [2.77, 6.49, 37.61], [-5.05, 4.75, 36.39], [1.56, 5.1, 33.97], [2.77, 6.49, 32.77], [-5.04, 4.75, 31.61], [-3.84, 6.14, 43.65], [-6.84, 0.24, 42.44], [-2.04, 5.79, 41.24], [-3.84, 6.14, 38.83], [-6.85, 0.24, 37.61], [-2.04, 5.79, 36.39], [-3.85, 6.14, 33.97], [-6.85, 0.24, 32.77], [-2.04, 5.79, 31.59]], "relaxed_positions_A": [[-2.11, 3.67, 6.75], [-4.21, 2.46, 8.51], [-2.11, 6.05, 8.58], [-2.11, 1.2, 10.07], [-0.01, 4.88, 10.15], [-4.21, 0.03, 11.68], [-2.11, 3.61, 11.69], [0.0, 2.43, 13.76], [-2.1, 6.07, 13.76], [-2.1, 1.21, 15.86], [-4.21, 4.86, 15.86], [0.0, 7.29, 17.4], [-2.1, 3.64, 17.4], [-2.1, 6.07, 18.95], [0.0, 2.43, 18.95], [-2.1, 1.21, 21.05], [0.0, 4.86, 21.05], [-0.0, 7.26, 23.13], [-2.1, 3.67, 23.11], [-2.1, 6.09, 24.74], [-0.0, 2.41, 24.65], [-0.0, 4.82, 26.22], [-2.11, 1.25, 26.17], [-2.1, 3.62, 28.11], [2.1, 3.67, 6.75], [-0.0, 2.46, 8.51], [2.1, 6.05, 8.58], [-6.31, 1.2, 10.07], [-4.21, 4.88, 10.15], [-0.0, 0.03, 11.68], [-6.31, 3.61, 11.69], [-4.21, 2.43, 13.76], [2.1, 6.07, 13.76], [-6.31, 1.21, 15.86], [0.0, 4.86, 15.86], [4.21, 7.29, 17.4], [2.1, 3.64, 17.4], [2.1, 6.07, 18.95], [-4.21, 2.43, 18.95], [-6.31, 1.21, 21.05], [-4.21, 4.86, 21.05], [-4.21, 7.26, 23.13], [2.1, 3.67, 23.11], [2.1, 6.09, 24.74], [-4.21, 2.41, 24.65], [-4.21, 4.82, 26.22], [-6.31, 1.25, 26.17], [-6.32, 3.6, 28.11], [-1.43, 4.06, 43.72], [-0.22, 5.45, 42.51], [0.38, 3.71, 41.31], [-1.43, 4.06, 38.9], [-0.23, 5.45, 37.68], [0.37, 3.71, 36.46], [-1.45, 4.06, 34.02], [-0.24, 5.45, 32.79], [0.37, 3.71, 31.62], [-4.43, 3.02, 43.72], [-3.23, 4.41, 42.51], [-2.63, 2.67, 41.31], [-4.43, 3.02, 38.9], [-3.23, 4.41, 37.68], [-2.63, 2.67, 36.46], [-4.45, 3.02, 34.02], [-3.24, 4.41, 32.8], [-2.64, 2.67, 31.63], [-2.03, 0.94, 43.72], [-0.82, 2.33, 42.51], [-0.22, 0.59, 41.31], [-2.03, 0.94, 38.9], [-0.83, 2.33, 37.68], [-0.23, 0.59, 36.46], [-2.05, 0.93, 34.01], [-0.84, 2.32, 32.8], [-0.23, 0.59, 31.6], [0.98, 1.98, 43.72], [-6.23, 3.37, 42.51], [-5.63, 1.63, 41.31], [0.97, 1.98, 38.9], [-6.24, 3.37, 37.68], [-5.64, 1.63, 36.46], [0.96, 1.97, 34.02], [-6.25, 3.36, 32.8], [-5.64, 1.63, 31.61], [-0.83, 7.18, 43.72], [-3.83, 1.29, 42.51], [0.98, 6.84, 41.31], [-0.83, 7.19, 38.9], [-3.84, 1.29, 37.68], [0.97, 6.84, 36.46], [-0.85, 7.18, 34.01], [-3.85, 1.28, 32.79], [0.97, 6.83, 31.6], [1.58, 5.1, 43.72], [2.78, 6.49, 42.51], [-5.03, 4.76, 41.31], [1.58, 5.1, 38.9], [2.78, 6.49, 37.68], [-5.04, 4.75, 36.46], [1.56, 5.1, 34.02], [2.76, 6.49, 32.78], [-5.03, 4.75, 31.62], [-3.83, 6.14, 43.72], [-6.83, 0.25, 42.51], [-2.03, 5.8, 41.31], [-3.83, 6.14, 38.9], [-6.84, 0.24, 37.68], [-2.03, 5.8, 36.46], [-3.86, 6.15, 34.01], [-6.86, 0.24, 32.78], [-2.04, 5.79, 31.61]], "largest_force_eV_per_A": 0.039}, "notes_on_the_results": {"warnings": ["KPrS₂'s bare levels, and so the dipole, are those of its partly filled plane, and may be far from a real surface's. So may the line-up, where the crystals hardly bond.", "The Fermi level has reached r²SCAN's own valence band, whose carriers hold it back, so the barriers are less sure. The edges are read just behind the relaxed atoms."]}, "run_times": ["structure search with the learned potential PET-MAD and D3 (111 atoms): 106 s on 16 vCPUs (AMD EPYC).", "r²SCAN+rVV10 potentials and edges of a bulk crystal in our DFT code (4 atoms): 5 s on 16 vCPUs (AMD EPYC).", "HSE06 band edges of a bulk crystal in our DFT code (4 atoms): 12 s on 16 vCPUs (AMD EPYC).", "r²SCAN+rVV10 relaxation of a slab in our DFT code, 3 runs (48 to 111 atoms): 33 to 263 s each on 16 vCPUs (AMD EPYC).", "r²SCAN+rVV10 single point of a slab in our DFT code (111 atoms): 327 s on 60 vCPUs (AMD EPYC).", "r²SCAN+rVV10 single point of a slab in our DFT code, 2 runs (48 to 63 atoms): 73 to 127 s each on 16 vCPUs (AMD EPYC)."]}